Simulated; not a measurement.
{"formula": "SrBi2Mo4O16", "space_group": "C2/c", "property": "band gap", "method": {"name": "HSE06, without phonons or spin–orbit coupling, but for the values that name the coupling", "program": "dft", "known_error": "In our tests on 25 oxides of early transition metals to which it gave 2 to 4 eV, HSE06 missed the measured gap, mostly an edge of absorption, by 0.4 eV on average, and was usually too wide."}, "notes": ["HSE06's band edges were sought on its k-mesh, at points where the ground state's bands lie at or near their edges, and where its own levels pointed to a narrower gap. So a place that symmetry doesn't fix is usually taken from those bands, and is only rough.", "The change that spin–orbit coupling makes to the gap is from HSE06 made self-consistent with it.", "HSE06's band edges weren't searched for again with the coupling, so its gap with that may really be narrower.", "Coordinates of k are in the reciprocal axes of the conventional cell."], "caution": "The crystal's structure or ground state is in some doubt; see the notes after the results.", "structure": {"cell": {"a": 5.295, "b": 12.699, "c": 19.122, "beta": 90.93}, "sites": [["Sr", "4e", 0, 0.0288, 0.25], ["Bi", "8f", 0.0021, 0.1481, 0.4604], ["Mo", "8f", 0.0066, 0.2627, 0.8431], ["Mo", "8f", 0.0124, 0.4419, 0.0948], ["O", "8f", 0.1221, 0.141, 0.8183], ["O", "8f", 0.1286, 0.4198, 0.3267], ["O", "8f", 0.1466, 0.3272, 0.0517], ["O", "8f", 0.1588, 0.2462, 0.5745], ["O", "8f", 0.2145, 0.3103, 0.7172], ["O", "8f", 0.2333, 0.1456, 0.1398], ["O", "8f", 0.2371, 0.4859, 0.4635], ["O", "8f", 0.2451, 0.4581, 0.6096]], "relaxed_in": "r²SCAN", "starting_structure": "a guess, made by putting other elements into another crystal's structure, and relaxing or resizing it with learned potentials"}, "values": {"band_gap_eV": 3.95, "gap_type": "direct", "valence_top_at": "near k = (0.41, 0.02, 0.24)", "conduction_bottom_at": "near k = (0.41, 0.02, 0.24)", "least_direct_gap_eV": 3.95, "band_gap_with_spin_orbit_eV": 3.67, "least_direct_gap_with_spin_orbit_eV": 3.67}, "ground_state": {"method": "r²SCAN", "program": "dft", "energy_above_hull_meV_per_atom": 5, "band_gap_eV": 3.16, "band_gap_with_spin_orbit_eV": 2.93, "magnetic_order": "none"}, "notes_on_the_results": {"notes": ["The remaining notes are on the crystal's structure and ground state.", "The ground state's band edges weren't searched for again with spin–orbit coupling, so its gap with that may be too wide."]}, "run_times": {"this_property": ["HSE06 single point with band energies, 2 runs (46 atoms, 12 k-points): 56 s (bands at 3 k-points) and 60 s (bands at 6 k-points) on 16 vCPUs (AMD EPYC).", "HSE06+SOC single point with band energies (46 atoms, 12 k-points, bands at 3 k-points): 5.4 min on 32 vCPUs (AMD EPYC).", "Together these used 3.4 vCPU-hours."]}}